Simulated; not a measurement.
{"property": "ideal tensile strength", "host": "LaAlO3", "host_structure": "rhombohedral perovskite", "load": "tension along [2 -1 -1 0]", "series": ["Ideal strengths of rhombohedral perovskite LaAlO3", "The ideal strength of rhombohedral perovskite crystals in tension along [2 -1 -1 0]"], "definition": "The crystal is stretched along [2 -1 -1 0], which is z, with its atoms and the other five stresses relaxed. The x axis is along [0 1 -1 0]. The ideal strength is the first peak of the true stress against the engineering strain, along a path that keeps the cell's periodicity and the symmetry that the load leaves. It is an upper bound for a crystal with no defects, and real ones usually fail far below it.", "method": "r²SCAN, PBEsol and RPBE each relaxed the crystal and followed its own path, in VASP 6.6.1 (a patched build), in a cell of 10 atoms with 216 k-points and Gaussian smearing of 0.07 eV. All values are from plane waves to 600 eV and the PAW datasets La_GW, Al and O_GW_new. Stresses were corrected for the basis's Pulay stress. An optimiser of ours relaxed whatever the load's symmetry leaves free, until what was left should change the stress by about 1% or 0.02 GPa, though a point, even the peak, can be some 6% high where the crystal is about to give way. The highest point was then nudged, within that symmetry, and relaxed again more tightly. A fall of under 2% or 0.03 GPa isn't counted as a peak. The peak is the highest calculated point, so its strain can be off by half a step, and its stress can be about 2% low. HSE06 is a single point at r²SCAN's peak, on 27 k-points. Its stress is the slope of its energy along that path, with r²SCAN's change to the finer mesh added, so it only estimates its own peak. The runs had no spin. r²SCAN's path was tested near its highest stress, and further back if it was unstable there. The test took the phonons by finite displacements (Phonopy), at the 2 wavevectors of a supercell of 20 atoms with 32 k-points, and long waves in every direction from the elastic constants under that stress. It misses instabilities at other wavevectors, and any that has healed by that strain. Wavevectors are in the conventional cell's reciprocal vectors. A long wave's stiffness isn't given where a phonon at Γ is imaginary. Gaps are those on the k-mesh. There is no spin–orbit coupling, zero-point motion or temperature.", "known_errors": "On the cases calculated so far, the main method missed its check against published measurements, most of them taken from abstracts or at second hand: the limit in tension should be at least the strength of the best whiskers, nanowires and sheets, and was 2.4 times that at the median of 31 axes. But it was over 10% below in 5, mostly fcc metals along [1 1 0], whose measurements are themselves doubtful. Over all, the order was right in 84% of the pairs whose measurements differ by over 30%. In a sample of cases, a finer k-mesh with less smearing moved most peaks by under 1%, but several metals' by up to 7%. Where a curve pauses, the mesh can also decide whether that pause counts as the first peak, and so change the value severalfold. Single points in a second code, our DFT code, on the same structures gave most peak stresses within 2%, and all over 1 GPa within 6%. Where PBEsol's peak was estimated in the same way as HSE06's, as a test, it missed that functional's own by 1% at the median, but by over 10% in a few cases.", "doubts": ["Some of these results are doubtful; see the notes after them."], "peak_stress_GPa": {"r2SCAN": 27.3, "PBEsol": 24.5, "RPBE": 18.8, "HSE06": 25.8}, "agreement": "The methods span 8.5 GPa, or 35% of their mean size.", "strain_at_the_peak_percent": {"r2SCAN": 12.5, "PBEsol": 9.1, "RPBE": 12.5}, "how_the_path_ends": {"r2SCAN and RPBE": "The stress passes through a smooth peak.", "PBEsol": "The stress drops by a few per cent between the peak and a strain of 9.4%, and then begins to rise again. It then rises again, to at least 26.3 GPa at a strain of 12.5%."}, "earlier_instability": "In r²SCAN the path becomes unstable at about 11.1% strain and 26.2 GPa, which is 96% of its highest stress, by a soft phonon at Γ. Beyond that the crystal would leave this path. It may fail there, or turn into a less symmetric form that carries more, which wasn't followed.", "peak_stress_over_modulus_under_this_load_r2SCAN": 0.217, "unstrained_crystal": {"space_group": "R-3c (167)", "conventional_cell_to_which_the_indices_refer": {"r2SCAN": {"a_ang": 5.365, "c_ang": 13.103, "gamma": 120.0}, "PBEsol": {"a_ang": 5.354, "c_ang": 13.047, "gamma": 120.0}, "RPBE": {"a_ang": 5.456, "c_ang": 13.295, "gamma": 120.0}}, "modulus_under_this_load_from_the_elastic_constants_r2SCAN_GPa": 126, "the_same_from_a_parabola_through_the_path's_first_three_points_r2SCAN_GPa": 268, "structure_r2SCAN": {"cell_ang": [[1.549, 4.368, 2.683], [1.549, 4.368, -2.683], [-3.097, 4.368, 0.0]], "atoms_ang": ["La 0.000 3.276 0.000", "La 0.000 9.827 0.000", "Al 0.000 0.000 0.000", "Al 0.000 6.551 0.000", "O 1.549 7.643 0.160", "O -0.636 7.643 -1.421", "O -0.913 7.643 1.261", "O -1.549 5.460 -0.160", "O 0.636 5.460 1.421", "O 0.913 5.460 -1.261"]}}, "path_r2SCAN": {"columns": ["strain_percent", "stress_GPa", "energy_meV_per_atom", "volume_change_percent", "strain_along_x_percent", "strain_along_y_percent", "the_La–O_bond_that_stretches_most_ang", "gap_eV"], "rows": ["0.0 | 0.0 | 0.0 | 0.0 | 0.0 | 0.0 | 2.522 | 4.39", "1.0 | 2.91 | 0.9 | 0.5 | -0.5 | 0.0 | 2.573 | 4.19", "1.38 | 4.14 | 1.8 | 0.7 | -0.6 | -0.1 | 2.585 | 4.18", "1.75 | 5.3 | 3.0 | 0.9 | -0.7 | -0.1 | 2.584 | 4.16", "2.5 | 7.58 | 6.3 | 1.4 | -0.9 | -0.2 | 2.581 | 4.12", "5.0 | 14.9 | 25.1 | 2.8 | -1.5 | -0.6 | 2.579 | 3.94", "7.5 | 21.6 | 55.4 | 4.3 | -2.0 | -0.9 | 2.588 | 3.74", "8.8 | 24.8 | 74.5 | 5.1 | -2.3 | -1.0 | 2.601 | 3.64", "9.1 | 24.4 | 79.2 | 5.6 | -2.3 | -0.9 | 2.747 | 3.94", "9.4 | 24.8 | 84.4 | 5.9 | -2.3 | -0.9 | 2.769 | 3.99", "10.0 | 25.3 | 94.7 | 6.4 | -2.3 | -1.0 | 2.82 | 4.07", "12.5 | 27.3 | 138.2 | 8.5 | -2.4 | -1.1 | 2.93 | 4.31", "13.4 | 27.3 | 154.4 | 9.4 | -2.4 | -1.1 | 2.971 | 4.4", "15.0 | 27.2 | 183.1 | 10.9 | -2.4 | -1.2 | 3.04 | 4.53", "17.5 | 25.7 | 226.5 | 13.4 | -2.4 | -1.1 | 3.136 | 4.61"]}, "tests_of_stability_r2SCAN": {"columns": ["strain_percent", "lowest_phonon", "stiffness_of_the_softest_long_wave_GPa"], "rows": ["5.0 | 1.76 THz at Γ | 73.4", "7.5 | 0.93 THz at Γ | 61.8", "8.8 | 1.18i THz at Γ | –", "10.0 | 2.24 THz at q = (0, 0, 1.5) | 47.6", "12.5 | 3.08i THz at Γ | –"]}, "path_PBEsol_strain_percent_and_stress_GPa": "0.0 0.0; 1.0 2.62; 1.38 3.76; 1.75 4.84; 2.5 7.08; 5.0 14.1; 7.5 20.8; 8.8 23.9; 9.1 24.5; 9.4 23.6; 9.7 23.9; 10.0 24.3; 10.3 24.4; 10.5 24.7", "path_RPBE_strain_percent_and_stress_GPa": "0.0 0.0; 1.0 2.53; 1.75 4.56; 2.5 6.6; 3.8 9.81; 4.4 11.3; 4.7 11.8; 5.0 12.2; 7.5 16.0; 10.0 18.4; 12.5 18.8; 13.8 18.5; 15.0 18.0", "at_the_highest_stress_r2SCAN": {"space_group": "C2/c (15)", "stresses_xx_yy_zz_yz_xz_xy_GPa_tension_positive": [0.03, 0.0, 27.3, 0.0, 0.0, -0.01], "bonds_in_the_cell_with_their_lengths_unstrained_and_here_ang": ["4 La–O: 2.52 to 2.93", "4 Al–O: 1.90 to 2.14", "4 La–O: 2.68 to 2.99", "2 La–O: 2.52 to 2.68", "4 Al–O: 1.90 to 1.94", "4 La–O: 2.68 to 2.67", "4 Al–O: 1.90 to 1.85", "4 La–O: 2.68 to 2.46"], "structure": {"cell_ang": [[1.453, 4.298, 3.018], [1.453, 4.298, -3.018], [-3.081, 4.36, 0.0]], "atoms_ang": ["La -0.044 3.239 -0.089", "La -0.132 9.717 0.089", "Al 0.000 0.000 0.000", "Al -0.088 6.478 0.000", "O 1.409 7.537 0.250", "O -0.839 7.772 -1.241", "O -0.878 7.365 1.776", "O -1.585 5.419 -0.250", "O 0.663 5.184 1.241", "O 0.702 5.591 -1.776"]}}, "gaps_there_on_HSE06's_mesh_eV": {"HSE06": 5.42, "r2SCAN": 4.31}, "notes_on_the_results": {"doubts": ["In r²SCAN the structure changes abruptly, or the stress dips, just past 8.8% strain and 24.8 GPa, so its highest stress may be another form's.", "In RPBE the structure changes abruptly, or the stress dips, just past 4.4% strain and 11.3 GPa, so its highest stress may be another form's.", "A soft mode at Γ (0.84 THz) probably makes this crystal much more compliant over its first few tenths of a per cent of strain. So the modulus from the elastic constants is under half the path's slope, and the peak's ratio to it is unusually high."]}, "run_times": ["r²SCAN relaxation of the crystal, in VASP (10 atoms): 244 s on 32 vCPUs (Intel Xeon).", "r²SCAN relaxations along the path, in VASP, 7 runs (10 atoms): 316 to 1,577 s each on 32 vCPUs (AMD EPYC, Intel Xeon).", "HSE06 single point at the peak, in VASP (10 atoms): 618 s on 32 vCPUs (Intel Xeon).", "r²SCAN single point at the peak, in VASP (10 atoms): 78 s on 32 vCPUs (AMD EPYC).", "r²SCAN phonons and stiffness of the unstrained crystal, in VASP (20 atoms): 1,487 s on 32 vCPUs (Intel Xeon).", "r²SCAN phonons and stiffness of the strained crystal, in VASP, 5 runs (20 atoms): 1,754 to 3,439 s each on 32 vCPUs (AMD EPYC, Intel Xeon).", "PBEsol relaxation of the crystal, in VASP (10 atoms): 112 s on 32 vCPUs (AMD EPYC).", "PBEsol relaxations along the path, in VASP, 4 runs (10 atoms): 540 to 1,539 s each on 32 vCPUs (AMD EPYC, Intel Xeon).", "RPBE relaxation of the crystal, in VASP (10 atoms): 162 s on 32 vCPUs (AMD EPYC).", "RPBE relaxations along the path, in VASP, 2 runs (10 atoms): 992 to 1,379 s each on 32 vCPUs (AMD EPYC)."]}